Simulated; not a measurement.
{"material": "Pm-3m AuZn(111) on R-3c Ga₂O₃(0001)", "family": "metals on semiconductors and insulators", "design": {"substrate": "Ga2O3 R-3c", "film": "AuZn", "fit": 1}, "method": "One abrupt interface between two stoichiometric slabs in vacuum, at 0 K, with the film strained to the substrate. Indices are on the axes of each space group's standard setting. Each crystal was relaxed beforehand in r²SCAN+rVV10 in VASP. The learned potential PET-MAD ranked its faces and endings, and with D3 chose the arrangement, and but for magnetic metals and some other magnets set the film's thinning and inner displacements and each slab's far face, which DFT holds as they are. r²SCAN+rVV10 in our DFT code (PAW, 480 eV, dipole correction) relaxed up to 6 Å on each side of the interface, and the same atoms of each slab alone, for up to three pairs of endings. The values are those of the pair with the highest work of separation less the cost of its two cuts, which is the potential's less what the bare slabs gain in DFT. Band edges are those of the unstrained bulk crystals in HSE06, plus any spin–orbit shift from r²SCAN in VASP, lined up by the atoms' potentials in each slab's middle, and followed to the interface along any field there.", "check_against_measurements": {"summary": "The barriers were compared with published measurements on 249 pairs, whatever face was measured and with a pair's two barriers related by its measured gap, and were 0.45 eV off for electrons and 0.53 for holes (root mean square), with the largest misses on wide gaps. Their differences between two substrates under one metal beat predicting none, though for electrons only narrowly without the gaps of over 5 eV, but those between two metals on one substrate didn't: they were 0.44 eV off against 0.38, though 70% of those measured at 0.2 eV or more had the right sign. The works were compared with those of 62 pairs, mostly from liquid drops on ceramics or glass and then raised by 28% (the median by which the solid metals' calculated surface energies exceed their liquids' measured surface tensions), and were 0.76 J/m² too high on average, most of all on nitrides, SiC and diamond, and their differences were worse than predicting none (1.04 against 0.54 J/m²). The dipole is unchecked. Where two metals' barriers were calculated to differ by 0.65 eV or more, the measured difference was typically a third of that, so a ranking of metals is the calculation's, and may not hold in real contacts. The 25 electron barriers that were calculated at 0.6 eV or less, with 1.5 eV or more for holes, were 0.5 eV too low on average. About a fifth of the library was added after this comparison: most of its magnets, ordered alloys and semimetals, every crystal of over 24 atoms, and those with Pr, Nd or a noble gas. Eleven electron barriers with those metals, seven of them Cr's, were then 0.77 eV off, or 0.43 without Cr on BN, which was 2.2 eV too low. Three more were stopped unfinished.", "properties": {"electron barrier": {"bar": "missed, with an error in a change of substrate of 0.63 eV, against a bar of 0.40 and 1.31 for predicting no change", "least_change_taken_as_resolved": "0.65 eV"}, "hole barrier": {"bar": "missed, with an error in a change of substrate of 0.80 eV, against a bar of 0.40 and 1.71 for predicting no change", "least_change_taken_as_resolved": "0.8 eV"}}, "failed": {"a barrier's change between two metals on one substrate": "an error of 0.44 eV, against a bar of 0.40 and 0.38 for predicting no change", "work of separation": "an error in a change of 1.04 J/m², against a bar of 0.45 and 0.54 for predicting no change"}}, "known_limit": "Against measurements of liquid metals on crystals with a gap, this method's works of separation did worse than predicting no change. They are those of ideal, clean faces, and can be many times the measured ones, above all on diamond, SiC and nitrides. Our DFT code often warns that a k-mesh, which is shifted off Γ, lacks the crystal's symmetry. For 107 bulk crystals with that warning, the HSE06 gaps were within 0.1 eV of VASP's. Its effect on the slabs is untested.", "warnings": ["Nothing tests whether the two crystals would react, or whether this interface could be grown. Other faces, endings or oxygen contents can give very different values."], "caution": "Some of these results are doubtful; see the notes after them.", "substrate": {"formula": "Ga2O3", "space_group": "R-3c", "lattice_lengths_A": [4.985, 4.985, 13.421], "face": "(0001)", "cells_in_the_ending": 1, "outer_planes_before_relaxing": "Ga, O₃ at 0.8 Å, Ga at 1.6 Å, Ga at 2.2 Å", "hse06_gap_eV": 4.63, "r2scan_rvv10_gap_without_spin_orbit_coupling_eV": 3.53, "spin_orbit_coupling_included": true, "bare_ionisation_energy_eV": 7.94, "bare_electron_affinity_eV": 3.31}, "film": {"formula": "AuZn", "space_group": "Pm-3m", "lattice_lengths_A": [3.14, 3.14, 3.14], "face": "(111)", "cells_in_the_ending": 1, "outer_planes_before_relaxing": "Au, Zn at 0.9 Å, Au at 1.8 Å, Zn at 2.7 Å", "note": "The lattice lengths are the unstrained crystal's, and the bare levels the strained film's.", "bare_work_function_eV": 4.64}, "fit": "4 cells of AuZn(111) on 3 of Ga₂O₃(0001), with [01-1] along [10-10], in 64.6 Å² and 176 atoms; the film is strained by −2.8% and −2.8% in the plane and +3.4% along its normal", "values": {"electron_barrier_eV": 1.13, "hole_barrier_eV": 3.51, "work_of_separation_J_per_m2": 1.56, "shortest_distance_across_A": 2.07, "interface_dipole_eV": 0.2}, "standard_errors": {"work_of_separation_J_per_m2": 0.01, "electron_barrier_eV": 0.05, "hole_barrier_eV": 0.05, "interface_dipole_eV": 0.02, "shortest_distance_across_A": 0.03}, "definitions": {"electron_barrier_eV": "The substrate's conduction edge less the Fermi level.", "hole_barrier_eV": "The Fermi level less the substrate's valence edge.", "work_of_separation_J_per_m2": "The energy to part the interface into two relaxed slabs, with the film still strained.", "shortest_distance_across_A": "The shortest distance between an atom of the substrate and one of the film.", "interface_dipole_eV": "How far joining raises the film's levels against the substrate's, from where a common vacuum level puts them.", "standard_errors": "Rough allowances for tied endings, a field in a slab, charge in r²SCAN's bands or a semimetal's gap on the k-mesh. They aren't statistical, and leave out the method's own error."}, "search": ["the learned potential PET-MAD, with D3's dispersion, relaxed 32 placings of 2 pairs of endings, and has a work of separation of 1.34 J/m² for this one", "Ga₂O₃ ends, before relaxing and in one cell of its face, in Ga, O₃ at 0.8 Å, Ga at 1.6 Å, Ga at 2.2 Å", "AuZn ends, before relaxing and in one cell of its face, in Au, Zn at 0.9 Å, Au at 1.8 Å, Zn at 2.7 Å"], "other_endings": ["in the same DFT with AuZn ending in Zn, Au at 0.9 Å, Zn at 1.8 Å, Au at 2.7 Å, which ranks 0.01 J/m² behind: electron barrier 1.03 eV, hole barrier 3.60 eV, dipole +0.15 eV and work of separation 1.54 J/m² (its joined cell's furthest atom, of Zn, moved 1.31 Å; less sure, for a rearranged joined cell)", "another pair of endings ties with the first, in this ranking or in the potential's alone, so its values could have come first"], "bonding": "shortest distance across 2.07 Å (Zn–O, the film's atom first); contacts within 1.17 times their covalent radii and 0.7 Å of both atoms' shortest: Zn–O 9.3 per nm² at 2.07–2.15 Å, Au–Ga 6.2 per nm² at 2.42–2.86 Å", "structure": {"cell_A": [[0.0, 8.635, 0.0], [-7.478, -4.318, 0.0], [0.0, 0.0, 43.2]], "symbols": "Ga O O O Ga Ga O O O Ga Ga O O O Ga Ga O O O Ga Ga O O O Ga Ga O O O Ga Ga O O O Ga Ga O O O Ga Ga O O O Ga Ga O O O Ga Ga O O O Ga Ga O O O Ga Ga O O O Ga Ga O O O Ga Ga O O O Ga Ga O O O Ga Ga O O O Ga Ga O O O Ga Ga O O O Ga Ga O O O Ga Ga O O O Ga Ga O O O Ga Ga O O O Ga Ga O O O Ga Zn Au Zn Au Zn Au Zn Au Zn Au Zn Au Zn Au Zn Au Zn Au Zn Au Zn Au Zn Au Zn Au Zn Au Zn Au Zn Au Zn Au Zn Au Zn Au Zn Au Zn Au Zn Au Zn Au Zn Au Zn Au Zn Au Zn Au Zn Au", "substrate_atoms": 120, "positions_from_the_learned_potential_A": [[-4.99, 2.88, 6.54], [-3.22, 2.94, 6.67], [-5.92, 4.38, 6.67], [-0.83, 1.32, 6.68], [-2.49, 1.44, 7.56], [-2.49, 4.32, 7.92], [-1.73, 2.78, 8.91], [-4.03, 1.43, 8.91], [-1.72, 0.11, 8.91], [-4.99, 2.88, 9.77], [-2.49, 1.44, 10.33], [-5.74, 1.57, 11.16], [-3.47, 2.88, 11.16], [-5.74, 4.19, 11.16], [-2.49, 4.32, 11.99], [-4.99, 2.88, 12.58], [-4.23, 1.31, 13.4], [-4.01, 4.32, 13.4], [-1.74, 3.01, 13.4], [-2.49, 1.44, 14.23], [-2.49, 4.32, 14.81], [-3.25, 0.13, 15.64], [-0.98, 1.44, 15.64], [-3.25, 2.75, 15.64], [-4.99, 2.88, 16.46], [-2.49, 1.44, 17.05], [-4.23, 4.19, 17.88], [-6.51, 2.88, 17.89], [-4.23, 1.57, 17.88], [-2.49, 4.31, 18.68], [-5.0, 2.91, 19.29], [-3.23, 3.0, 20.09], [-5.95, 4.34, 20.17], [-0.76, 1.31, 20.11], [-2.5, 1.43, 20.9], [-2.48, 4.29, 21.46], [-1.7, 2.76, 22.36], [-4.0, 1.45, 22.28], [-1.74, 0.13, 22.31], [-4.98, 2.93, 22.94], [-0.0, 2.88, 6.54], [-5.71, -1.38, 6.67], [-0.94, 4.38, 6.67], [-3.32, 5.63, 6.68], [-4.99, 5.76, 7.56], [-4.99, 0.0, 7.92], [-4.22, -1.54, 8.91], [-6.53, -2.88, 8.91], [-4.21, 4.42, 8.91], [-0.0, 2.88, 9.77], [-4.99, -2.88, 10.33], [-0.76, 1.57, 11.16], [-5.97, -1.44, 11.16], [-0.76, 4.19, 11.16], [-4.99, -0.0, 11.99], [-0.0, 2.88, 12.58], [-6.72, -3.01, 13.4], [-6.5, -0.0, 13.4], [-4.23, -1.31, 13.4], [-4.99, 5.76, 14.23], [-4.99, -0.0, 14.81], [-5.74, 4.45, 15.64], [-3.47, 5.76, 15.64], [-5.74, -1.57, 15.64], [-0.0, 2.88, 16.46], [-4.99, 5.76, 17.05], [-6.72, -0.13, 17.89], [-1.51, 2.88, 17.88], [-6.72, -2.75, 17.89], [-4.98, 0.0, 18.68], [-7.45, -1.44, 19.29], [-5.75, -1.33, 20.17], [-0.96, 4.31, 20.13], [-3.26, 5.64, 20.16], [-4.98, 5.76, 21.15], [-4.99, 0.01, 21.47], [-4.27, -1.48, 22.39], [-6.57, -2.93, 22.44], [-4.14, 4.43, 22.37], [-7.43, -1.41, 23.05], [-2.49, 7.2, 6.54], [-0.73, 7.26, 6.67], [-3.43, 0.06, 6.67], [-5.82, 1.32, 6.68], [-0.0, 5.76, 7.56], [-0.0, 0.0, 7.92], [-6.71, 2.78, 8.91], [-1.54, 5.75, 8.91], [-6.7, 0.11, 8.91], [-2.49, -1.44, 9.77], [-0.0, 5.76, 10.33], [-3.25, 5.89, 11.16], [-0.98, 7.2, 11.16], [-3.25, -0.13, 11.16], [-0.0, 8.64, 11.99], [-2.49, 7.2, 12.58], [-1.74, 5.63, 13.4], [-1.51, -0.0, 13.4], [-6.72, 3.01, 13.4], [-0.0, 5.76, 14.23], [-0.0, 8.64, 14.81], [-0.76, 4.45, 15.64], [-5.97, 1.44, 15.64], [-0.76, 7.07, 15.64], [-2.49, 7.2, 16.46], [-0.0, 5.76, 17.05], [-1.74, -0.13, 17.88], [-4.01, -1.44, 17.88], [-1.74, 5.88, 17.89], [-0.01, 0.01, 18.69], [-2.51, 7.17, 19.28], [-0.77, 7.31, 20.14], [-3.47, -0.0, 20.08], [-5.76, 1.33, 20.14], [-0.01, 5.76, 20.97], [-0.01, 0.02, 21.49], [-6.75, 2.81, 22.4], [-1.52, 5.69, 22.36], [-6.68, 0.16, 22.41], [-2.52, 7.15, 22.88], [-4.17, -1.02, 36.66], [-5.42, 5.46, 36.02], [-6.66, -1.02, 35.12], [-4.16, -1.01, 33.93], [-5.41, 5.46, 33.13], [-6.66, -1.01, 32.18], [-4.17, -1.01, 31.24], [-5.41, 5.46, 30.3], [-6.65, -0.99, 29.33], [-4.18, -1.08, 28.45], [-5.54, -3.06, 27.4], [-6.71, -0.57, 25.66], [-4.24, -1.26, 25.35], [-6.19, -3.19, 24.95], [-0.43, 5.46, 36.66], [-1.68, 3.3, 36.02], [-2.92, 5.46, 35.12], [-0.42, 5.46, 33.93], [-1.67, 3.3, 33.13], [-2.92, 5.46, 32.18], [-0.43, 5.46, 31.24], [-1.67, 3.3, 30.3], [-2.94, 5.4, 29.44], [-0.4, 5.5, 28.46], [-1.4, 3.35, 27.49], [-2.9, 5.51, 26.79], [-0.0, 5.83, 23.89], [-1.82, 3.64, 24.99], [-4.17, 3.3, 36.66], [-5.42, 1.14, 36.02], [-6.66, 3.3, 35.12], [-4.16, 3.3, 33.93], [-5.41, 1.14, 33.13], [-6.66, 3.3, 32.18], [-4.17, 3.3, 31.24], [-5.41, 1.15, 30.3], [-6.61, 3.33, 29.38], [-4.2, 3.26, 28.25], [-5.45, 0.98, 27.52], [-6.75, 3.22, 26.6], [-4.32, 3.8, 25.49], [-4.98, 1.42, 25.01], [-0.43, 1.14, 36.66], [-1.68, 7.62, 36.02], [-2.92, 1.14, 35.12], [-0.42, 1.14, 33.93], [-1.67, 7.62, 33.13], [-2.92, 1.14, 32.18], [-0.43, 1.15, 31.24], [-1.67, 7.62, 30.3], [-2.96, 1.16, 29.33], [-0.41, 1.19, 28.49], [-1.66, -0.95, 27.7], [-2.65, 1.22, 26.57], [-2.51, 1.35, 23.78], [-1.63, 7.55, 25.14]], "relaxed_positions_A": [[-4.99, 2.88, 6.54], [-3.22, 2.94, 6.67], [-5.92, 4.38, 6.67], [-0.83, 1.32, 6.68], [-2.49, 1.44, 7.56], [-2.49, 4.32, 7.92], [-1.73, 2.78, 8.91], [-4.03, 1.43, 8.91], [-1.72, 0.11, 8.91], [-4.99, 2.88, 9.77], [-2.49, 1.44, 10.33], [-5.74, 1.57, 11.16], [-3.47, 2.88, 11.16], [-5.74, 4.19, 11.16], [-2.49, 4.32, 11.99], [-4.99, 2.88, 12.58], [-4.23, 1.31, 13.4], [-4.01, 4.32, 13.4], [-1.74, 3.01, 13.4], [-2.49, 1.44, 14.23], [-2.49, 4.32, 14.81], [-3.25, 0.13, 15.64], [-0.98, 1.44, 15.64], [-3.25, 2.75, 15.64], [-4.99, 2.88, 16.46], [-2.49, 1.44, 17.05], [-4.23, 4.2, 17.87], [-6.51, 2.89, 17.88], [-4.24, 1.58, 17.87], [-2.49, 4.33, 18.67], [-5.0, 2.92, 19.29], [-3.27, 3.03, 20.11], [-5.94, 4.35, 20.14], [-0.77, 1.32, 20.07], [-2.48, 1.48, 20.95], [-2.51, 4.33, 21.46], [-1.73, 2.8, 22.27], [-4.05, 1.46, 22.4], [-1.71, 0.19, 22.35], [-4.98, 2.95, 23.1], [-0.0, 2.88, 6.54], [-5.71, -1.38, 6.67], [-0.94, 4.38, 6.67], [-3.32, 5.63, 6.68], [-4.99, 5.76, 7.56], [-4.99, 0.0, 7.92], [-4.22, -1.54, 8.91], [-6.53, -2.88, 8.91], [-4.21, 4.42, 8.91], [-0.0, 2.88, 9.77], [-4.99, -2.88, 10.33], [-0.76, 1.57, 11.16], [-5.97, -1.44, 11.16], [-0.76, 4.19, 11.16], [-4.99, 0.0, 11.99], [0.0, 2.88, 12.58], [-6.72, -3.01, 13.4], [-6.5, 0.0, 13.4], [-4.23, -1.31, 13.4], [-4.99, 5.76, 14.23], [-4.99, 0.0, 14.81], [-5.74, 4.45, 15.64], [-3.47, 5.76, 15.64], [-5.74, -1.57, 15.64], [0.0, 2.88, 16.46], [-4.99, 5.76, 17.05], [-6.72, -0.12, 17.86], [-1.52, 2.89, 17.86], [-6.72, -2.74, 17.87], [-4.99, 0.01, 18.69], [-7.47, -1.43, 19.28], [-5.76, -1.28, 20.1], [-0.98, 4.34, 20.07], [-3.28, 5.65, 20.13], [-5.02, 5.82, 21.08], [-5.02, 0.07, 21.49], [-4.28, -1.45, 22.3], [-6.56, -2.88, 22.32], [-4.14, 4.53, 22.47], [-7.45, -1.44, 23.02], [-2.49, 7.2, 6.54], [-0.73, 7.26, 6.67], [-3.43, 0.06, 6.67], [-5.82, 1.32, 6.68], [-0.0, 5.76, 7.56], [-0.0, 0.0, 7.92], [-6.71, 2.78, 8.91], [-1.54, 5.75, 8.91], [-6.7, 0.11, 8.91], [-2.49, -1.44, 9.77], [-0.0, 5.76, 10.33], [-3.25, 5.89, 11.16], [-0.98, 7.2, 11.16], [-3.25, -0.13, 11.16], [0.0, 8.64, 11.99], [-2.49, 7.2, 12.58], [-1.74, 5.63, 13.4], [-1.51, 0.0, 13.4], [-6.72, 3.01, 13.4], [0.0, 5.76, 14.23], [0.0, 8.64, 14.81], [-0.76, 4.45, 15.64], [-5.97, 1.44, 15.64], [-0.76, 7.07, 15.64], [-2.49, 7.2, 16.46], [0.0, 5.76, 17.05], [-1.74, -0.13, 17.87], [-4.01, -1.43, 17.87], [-1.74, 5.9, 17.87], [-0.01, 0.02, 18.69], [-2.51, 7.21, 19.29], [-0.76, 7.35, 20.12], [-3.46, 0.05, 20.1], [-5.76, 1.35, 20.12], [-0.01, 5.77, 20.93], [0.01, 0.03, 21.49], [-6.72, 2.82, 22.4], [-1.53, 5.77, 22.25], [-6.71, 0.17, 22.37], [-2.54, 7.24, 22.84], [-3.68, -1.33, 36.74], [-4.93, 5.15, 36.1], [-6.17, -1.33, 35.2], [-3.68, -1.33, 34.01], [-4.92, 5.15, 33.21], [-6.17, -1.33, 32.26], [-3.68, -1.32, 31.32], [-4.93, 5.15, 30.38], [-6.16, -1.34, 29.38], [-3.75, -1.41, 28.41], [-5.06, -3.7, 27.27], [-6.65, 0.54, 25.92], [-4.46, -0.83, 25.86], [-6.47, -2.41, 25.52], [0.06, 5.15, 36.74], [-1.19, 2.99, 36.1], [-2.43, 5.15, 35.2], [0.06, 5.15, 34.01], [-1.19, 2.99, 33.21], [-2.43, 5.15, 32.26], [0.06, 5.15, 31.32], [-1.19, 2.99, 30.38], [-2.45, 5.17, 29.63], [0.06, 5.2, 28.64], [-0.97, 2.97, 27.67], [-2.47, 5.03, 27.06], [-0.13, 5.85, 23.78], [-1.35, 3.38, 25.12], [-3.68, 2.99, 36.74], [-4.93, 0.83, 36.1], [-6.17, 2.99, 35.2], [-3.68, 2.99, 34.01], [-4.92, 0.83, 33.21], [-6.17, 2.99, 32.26], [-3.68, 2.99, 31.32], [-4.93, 0.84, 30.38], [-6.15, 3.02, 29.39], [-3.66, 3.0, 28.57], [-4.88, 0.96, 27.67], [-6.88, 3.35, 25.72], [-4.2, 5.48, 24.37], [-4.15, 3.0, 25.46], [0.06, 0.83, 36.74], [-1.19, 7.31, 36.1], [-2.43, 0.83, 35.2], [0.06, 0.83, 34.01], [-1.19, 7.31, 33.21], [-2.43, 0.83, 32.26], [0.06, 0.84, 31.32], [-1.19, 7.31, 30.38], [-2.43, 0.78, 29.36], [0.13, 0.83, 28.45], [-1.16, -1.28, 27.64], [-2.38, 0.93, 26.53], [-2.55, 1.42, 23.85], [-2.13, 7.01, 25.21]], "largest_force_eV_per_A": 0.035}, "notes_on_the_results": {"warnings": ["The joined cell has rearranged, moving an atom of Zn in AuZn by 3.2 Å, and another search could end elsewhere."]}, "run_times": ["structure search with the learned potential PET-MAD and D3 (176 atoms): 635 s on 16 vCPUs (AMD EPYC).", "r²SCAN+rVV10 potentials and edges of a bulk crystal in our DFT code (10 atoms): 5 s on 16 vCPUs (AMD EPYC).", "HSE06 band edges of a bulk crystal in our DFT code (10 atoms): 7 s on 16 vCPUs (AMD EPYC).", "r²SCAN+rVV10 relaxation of a slab in our DFT code, 6 runs (56 to 176 atoms): 32 to 1,163 s each on 16 vCPUs (AMD EPYC, Intel Xeon).", "r²SCAN+rVV10 single point of a slab in our DFT code, 5 runs (56 to 176 atoms): 59 to 487 s each on 16 vCPUs (AMD EPYC, Intel Xeon)."]}